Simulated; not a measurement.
{"property": "local vibrational modes of a defect", "host": "β-Si₃N₄", "formula": "Si3N4", "defect": "O on a site of N paired with P on a site of Si", "symbol": "O_N–P_Si", "charge": "-2", "space_group_of_the_host": "P6_3/m", "series": ["Local modes of O on a site of N paired with another defect, in β-Si₃N₄", "Local modes of O_N–P_Si in β-Si₃N₄, by charge", "Local modes of O_N–P_Si(-2) across hosts"], "method": "Every value is calculated by DFT, and not measured, in the plane-wave PAW program VASP 6.6.1, and is in the meta-GGA r²SCAN unless it's under another method's name. The cell has 84 sites, on the lattice of r²SCAN in our DFT code, with one mean-value k-point, a cutoff of 500 eV and the PAW files N_GW_new, O_GW_new, P_GW and Si. Its charge has a uniform background, and its forces no correction for that. Each run began with a rough one in PBEsol, from neutral atoms, whose mismatch in charge can set off a BRMIX warning there. The form and spin that it starts from were the lowest at this charge in HSE06, in a search of many sites, shapes and spins in our DFT code, on an earlier build, in which this charge is stable for some Fermi levels. That leaves out states whose carrier spreads into the host's bands. Such a search misses a lower form in about 4% of cases. r²SCAN relaxed that start, and moved the light atom (O#1) by ±0.02 Å along three axes. The other force constants began as the perfect supercell's in r²SCAN, with guessed springs for new bonds. Those that a local mode needs were then calculated, by further moves along it, until at least 95% of it lay along calculated moves. That analysis is by our own code. To compare methods, the screened hybrid HSE06 and the GGAs PBEsol and RPBE were each set to relax the defect in that cell, and to move one light atom there along its stiffest axis. All keep that one lattice. Each method's own would change its values. There is no dispersion term, spin–orbit coupling, temperature or zero-point expansion of the lattice.", "lab_check": "For modes of heavier atoms, r²SCAN passed a check against 45 measured lines in semiconductors, with none in an oxide. It found no mode for one. Its harmonic values of the rest were 2.0% off on average and 9% at worst, and its changes between defects in one host were 8% off, with the right sign in 269 of the 270 that were over 3%. HSE06 was about 2% off, and PBEsol and RPBE 3 to 4% too low. Over both H and heavier atoms, 45 isotope shifts were 4.6% off. Most of the measured lines were read in abstracts, reviews and tables, and no mode in a gap of the host's bands was among them.", "known_error": "In 95 defects in oxides, nitrides and other crystals with wide gaps, a cell of about twice this size changed local modes by 0.5% on average and 2.6% at most, but for one that relaxed otherwise. A 2×2×2 k-mesh changed those of about 120 defects by 0.2% on average and 3% at most. Harder PAW files at 950 eV changed 115 defects' modes by 0.5% on average and 7% at most. Moving every atom changed three defects' by at most 0.2%. A mode near a band's edge can count as local in one cell and not in another, and one can be missed if it's weakly localised, above all in a gap, or if it lies mostly on a displaced neighbour. Under 1,000 cm⁻¹ HSE06's values, which come from its forces, are now and then rough. ", "definitions": "A local mode here lies outside the perfect crystal's phonon bands (over 1% above their top, or in a gap and 2.5% clear of them), and has at least 30% of its kinetic energy on the light atoms and their neighbours. The defect's other atoms may have modes of their own, which are given apart, and only where they were calculated and lie over 2% above the bands. The point group is that of the atoms within about 3 Å of the defect, to 0.05 Å. Modes that it makes degenerate are given as one, at their mean, since the cell's shape and its k-points can split them, and can lower the point group too. Wavenumbers are harmonic unless they're called anharmonic, and are for each element's commonest isotope. Whether a mode shows in infrared absorption or Raman scattering isn't calculated. A light atom's force constants and own wavenumbers are with every other atom held, along its three principal axes, and aren't lines of a spectrum. Its quartiles are those of the wavenumbers among which its kinetic energy along that axis is shared once all atoms move. Inside the host's bands these are rough, since they rest mostly on the perfect crystal's force constants, and are no sharp lines. A small v is a vacancy.", "structure_in_r²SCAN": {"shape": "One P lies between the sites, with 2 N at 1.79 to 1.80 Å and 1 Si at 2.23 Å. One O lies on a 3-fold site of N, with 2 Si at 1.63 Å. A 4-fold site of Si is empty, 1.81 Å from the P and 1.95 Å from the O. Those two atoms are 3.66 Å apart.", "point_group": "C1", "atoms_Å": {"O#1": "0.000 0.000 0.000", "Si#2": "-1.200 1.106 0.013", "Si#3": "-0.021 -1.633 0.017", "P#4": "3.089 1.898 -0.534"}, "largest_force_left_eV/Å": 0.006}, "electrons_in_r²SCAN": {"net_spin_μB": 0, "least_gap_within_one_spin_at_the_k_point_eV": 2.94, "energies_of_other_net_spins_above_it_unrelaxed_eV": {"2 μB": 2.64}}, "top_of_the_host's_phonon_bands_in_r²SCAN": "1121 cm⁻¹, from the force constants of a perfect cell of 168 sites. Those lack the long-range field of the longest longitudinal optical waves, which may lie higher, or in a gap. Without that field a gap among the optical bands can also close, and a mode in it then isn't listed.", "local_modes": "In r²SCAN none was found about O#1, whose motion is shared among the host's own modes, or only weakly localised.", "light_atoms_in_r²SCAN": [{"atom": "O#1", "neighbours_Å": {"Si#2": 1.632, "Si#3": 1.633}, "angle_between_them_°": 132, "principal_axes": [{"axis": "-0.39 0.92 0.00", "force_constant_eV/Å²": 47.9, "own_wavenumber_cm⁻¹": 902, "quartiles_cm⁻¹": [930, 970, 1050]}, {"axis": "0.92 0.39 -0.02", "force_constant_eV/Å²": 16.2, "own_wavenumber_cm⁻¹": 524, "quartiles_cm⁻¹": [300, 480, 690]}, {"axis": "0.02 0.01 1.00", "force_constant_eV/Å²": 7.3, "own_wavenumber_cm⁻¹": 352, "quartiles_cm⁻¹": [270, 330, 370]}]}], "own_wavenumber_of_O#1_along_its_stiffest_axis": {"by_method_cm⁻¹": {"r²SCAN": 902, "HSE06": 908, "PBEsol": 882, "RPBE": 879}, "methods'_range_as_%_of_their_mean": 3.2}, "bonds_by_method_Å": {"mean from O#1 to Si#2 and Si#3": {"r²SCAN": 1.633, "HSE06": 1.631, "PBEsol": 1.639, "RPBE": 1.642}}, "host_crystal": {"primitive_cell_Å": ["0.0000 0.0000 -2.9061", "3.8027 -6.5865 0.0000", "-7.6055 0.0000 0.0000"], "supercell_matrices": {"84 sites": [[2, 1, 0], [2, -1, -1], [-2, 0, -1]]}}, "run_times": ["r²SCAN relaxation, force constants and local modes, in VASP, in the small cell (84 atoms): 709 s on 16 vCPUs (AMD EPYC).", "HSE06 relaxation and displacements, in VASP, in the small cell (84 atoms): 902 s on 16 vCPUs (AMD EPYC).", "PBEsol relaxation and displacements, in VASP, in the small cell (84 atoms): 439 s on 16 vCPUs (AMD EPYC).", "RPBE relaxation and displacements, in VASP, in the small cell (84 atoms): 312 s on 16 vCPUs (AMD EPYC).", "r²SCAN single point at another spin, in VASP, in the small cell (84 atoms): 88 s on 16 vCPUs (AMD EPYC)."]}